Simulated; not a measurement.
{"formula": "CsIrP4O12", "space_group": "P2_1", "property": "orbital make-up of the electronic states", "method": {"name": "r²SCAN, with Löwdin's projections of the states", "program": "our DFT code", "known_error": "In our tests on 61 crystals, our DFT code and VASP agreed within 0.05 eV on a centre and 1 point on a share nine times in ten, but another choice of orbitals often changes a share by 10 to 60% of itself, and typically moves a centre by 0.1 eV, or by 0.3 for an early metal's d and 0.7 for a metal's p."}, "notes": ["Our DFT code projects the states on free atoms' orbitals, made orthogonal by Löwdin's method, and our own script averages over energy, so counts and shares are approximate.", "A shell's centre is the mean energy of the middle 80% of its filled states, over all its element's atoms, and its marks are the means around their 10% and 90% points. Its count includes its share of the bonds, so a formally empty shell has one too.", "Energies are from the valence-band top, and states are counted down to −12 eV, or −17 for Cs 5p. A shell may have gaps between its marks, so its centre is a mean and needn't be a level. Weight in a distant band can pull a mark far out, and the centre too.", "The shares of the highest filled and the lowest empty state are means over any states that are degenerate with them. Those within 0.3 eV can differ, since a flatter band nearby can outweigh that state.", "The rest of the states lies in shells that aren't named, such as most elements' outer s, or in no orbital, as between the atoms. Most metals' empty p shells aren't projected on, so their neighbours' counts and shares take in part of that weight.", "The empty d shell of Cs isn't projected on, so the other atoms' shares take in part of that weight.", "These states are calculated without spin–orbit coupling, which would split Cs 5p and Ir 5d.", "The remaining notes are on the crystal's structure and ground state.", "In our tests on compounds of Rh, Ir, Pd, Pt or Au with oxygen or a halogen, the gap in r²SCAN was typically 30 to 50% narrower than HSE06's, which may itself be too wide.", "With spin–orbit coupling a gap in r²SCAN is usually too narrow, so it needn't be nearer the real one than the gap without."], "caution": "Some of these results are doubtful; see the notes after them.", "structure": {"cell": {"a": 5.157, "b": 13.386, "c": 7.628, "beta": 101.01}, "sites": [["Cs", "2a", 0.0919, -0.0055, 0.3361], ["Ir", "2a", -0.0031, 0.2294, 0.9889], ["P", "2a", 0.2866, 0.3135, 0.3561], ["P", "2a", 0.3729, 0.6779, 0.3994], ["P", "2a", 0.4756, 0.8654, 0.943], ["P", "2a", 0.4707, 0.0931, 0.9279], ["O", "2a", 0.1299, 0.7206, 0.2822], ["O", "2a", 0.1345, 0.2266, 0.2588], ["O", "2a", 0.1569, 0.4084, 0.3797], ["O", "2a", 0.2011, 0.0989, 0.9748], ["O", "2a", 0.2093, 0.8598, 0.9947], ["O", "2a", 0.3045, 0.3129, 0.9327], ["O", "2a", 0.3132, 0.6501, 0.9546], ["O", "2a", 0.3519, 0.6159, 0.5538], ["O", "2a", 0.4368, 0.273, 0.5443], ["O", "2a", 0.4408, 0.4797, 0.0515], ["O", "2a", 0.4611, 0.8334, 0.7431], ["O", "2a", 0.4536, 0.1177, 0.7243]], "relaxed_in": "r²SCAN", "starting_structure": "a guess, made by putting other elements into another crystal's structure, and relaxing or resizing it with learned potentials"}, "values": {"filled_shells": {"Cs 5p": {"electrons_per_atom": 6.0, "centre_eV": -6.99, "lower_mark_eV": -7.4, "upper_mark_eV": -5.8}, "Ir 5d": {"electrons_per_atom": 7.1, "centre_eV": -1.88, "lower_mark_eV": -7.4, "upper_mark_eV": 0.0}, "P 3p": {"electrons_per_atom": 1.0, "centre_eV": -7.21, "lower_mark_eV": -10.6, "upper_mark_eV": -3.3}, "O 2p": {"electrons_per_atom": 4.8, "centre_eV": -4.92, "lower_mark_eV": -8.5, "upper_mark_eV": -2.4}}, "shares_within_0.3_eV_of_the_valence_band_top_percent": {"Ir 5d": 71, "O 2p": 26, "P 3p": 1, "the rest": 2}, "shares_within_0.3_eV_of_the_conduction_band_bottom_percent": {"Ir 5d": 61, "O 2p": 20, "P 3p": 5, "the rest": 14}, "shares_of_the_highest_filled_state_percent": {"Ir 5d": 69, "O 2p": 27, "P 3p": 2, "the rest": 2}, "shares_of_the_lowest_empty_state_percent": {"Ir 5d": 60, "O 2p": 19, "P 3p": 5, "the rest": 16}}, "ground_state": {"method": "r²SCAN", "program": "our DFT code", "energy_above_hull_meV_per_atom": 0, "magnetic_order": "none"}, "notes_on_the_results": {"notes": ["What a shell has below the lowest energy that is counted, as in the 2s bands of N, O and F, is left out, so its count can be short. That limit may run through a band here, so the marks and centres of P 3p may depend on it.", "The highest energy at which Cs 5p holds most of the states is −6.95 eV, with no empty range between that and the next filled states."]}, "run_times": {"this_property": ["Our DFT code, r²SCAN single point with density of states (36 atoms, 60 k-points, 440-point k-mesh for the density of states): 8.3 min on 16 vCPUs (Intel Xeon)."]}}